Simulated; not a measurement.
{"series": "F at the grain boundaries of Al (fcc)", "what_changes": "the boundary", "about": "These values are gathered from the members' own records, and the series may have further members that aren't given here. A pair of members is compared in the methods that have both. The methods disagree on it if two put it in opposite orders, each by more than any stated margin, and it's otherwise too close to tell if one is within that margin. Signs are counted likewise. A percentage is null where the mean size is within the margin. Agreement between methods doesn't show that they're right.", "quantities": [{"quantity": "segregation energy, in eV: the guest's lowest form at the boundary less its lowest in the bulk, so negative where it's bound", "methods_and_checks": ["r²SCAN relaxations, from a learned potential's search, with the other methods as single points on those structures, scaled to their own lattices. They're at 0 K, with one guest in a small periodic cell. In our tests on 14 cases in metals, twice the area moved the lowest segregation energy by 0.04 eV on average (6% of the mean size, and at most 0.20 eV), and the change in the work of separation by 0.05 eV on average (5% of the mean size, and at most 0.39 eV). Harder searches on other potentials found a form over 0.05 eV lower, in the bulk or at the boundary, in none of 40 random cases, and on the faces in 1 of 40. This sort missed its lab check, of segregation energies in metals. Differences between guests' enthalpies in one metal were off by 0.43 eV, or 139% of their measured size. The median of three of our higher-energy boundaries stood for a polycrystal. Ours is the lowest site's energy at 0 K, while a measurement is made hot, and averages over many sites."], "members": [{"member": "Σ3 (111)[1-10] symmetric tilt boundary", "r²SCAN": -0.03, "PBEsol": -0.04, "RPBE": -0.04}, {"member": "Σ11 (113)[1-10] symmetric tilt boundary", "r²SCAN": -0.54, "PBEsol": -0.43, "RPBE": -0.45}, {"member": "Σ3 (112)[1-10] symmetric tilt boundary", "r²SCAN": -0.53, "PBEsol": -0.45, "RPBE": -0.47}, {"member": "Σ5 (310)[001] symmetric tilt boundary", "r²SCAN": -0.71, "PBEsol": -0.55, "RPBE": -0.56}], "agreement": {"margin": 0.05, "all methods": {"on_each_member's_sign": {"agree": 3, "disagree": 0, "too_close_to_tell": 1}, "on_each_pair's_order": {"agree": 5, "disagree": 0, "too_close_to_tell": 1}}, "PBEsol against r²SCAN": {"on_each_member's_sign": {"agree": 3, "disagree": 0, "too_close_to_tell": 1}, "on_each_pair's_order": {"agree": 5, "disagree": 0, "too_close_to_tell": 1}, "mean_difference": 0.085, "mean_absolute_difference_as_percent_of_the_mean_size": 19.9, "mean_absolute_difference_in_changes_between_members_as_percent_of_their_mean_size": 26.3}, "RPBE against r²SCAN": {"on_each_member's_sign": {"agree": 3, "disagree": 0, "too_close_to_tell": 1}, "on_each_pair's_order": {"agree": 5, "disagree": 0, "too_close_to_tell": 1}, "mean_difference": 0.0725, "mean_absolute_difference_as_percent_of_the_mean_size": 17.1, "mean_absolute_difference_in_changes_between_members_as_percent_of_their_mean_size": 24.9}}}, {"quantity": "change in the ideal work of separation, in eV for each guest, when the boundary is parted into two free faces, with the guest in its lowest form on or just under either face", "methods_and_checks": ["r²SCAN relaxations, from a learned potential's search, with the other methods as single points on those structures, scaled to their own lattices. They're at 0 K, with one guest in a small periodic cell. In our tests on 14 cases in metals, twice the area moved the lowest segregation energy by 0.04 eV on average (6% of the mean size, and at most 0.20 eV), and the change in the work of separation by 0.05 eV on average (5% of the mean size, and at most 0.39 eV). Harder searches on other potentials found a form over 0.05 eV lower, in the bulk or at the boundary, in none of 40 random cases, and on the faces in 1 of 40. This sort passed its lab check, of the sign of a guest's effect on cohesion in metals. Most of those measurements are loose, and the size of the change is unchecked."], "members": [{"member": "Σ3 (111)[1-10] symmetric tilt boundary", "r²SCAN": -1.59, "PBEsol": -1.53, "RPBE": -1.66}, {"member": "Σ11 (113)[1-10] symmetric tilt boundary", "r²SCAN": -1.43, "PBEsol": -1.48, "RPBE": -1.44}, {"member": "Σ3 (112)[1-10] symmetric tilt boundary", "r²SCAN": -1.45, "PBEsol": -1.48, "RPBE": -1.44}, {"member": "Σ5 (310)[001] symmetric tilt boundary", "r²SCAN": -1.38, "PBEsol": -1.41, "RPBE": -1.53}], "agreement": {"margin": 0.05, "all methods": {"on_each_member's_sign": {"agree": 4, "disagree": 0}, "on_each_pair's_order": {"agree": 1, "disagree": 2, "too_close_to_tell": 3}}, "PBEsol against r²SCAN": {"on_each_member's_sign": {"agree": 4, "disagree": 0}, "on_each_pair's_order": {"agree": 2, "disagree": 0, "too_close_to_tell": 4}, "mean_difference": -0.0125, "mean_absolute_difference_as_percent_of_the_mean_size": 2.9, "mean_absolute_difference_in_changes_between_members_as_percent_of_their_mean_size": 50.8}, "RPBE against r²SCAN": {"on_each_member's_sign": {"agree": 4, "disagree": 0}, "on_each_pair's_order": {"agree": 3, "disagree": 1, "too_close_to_tell": 2}, "mean_difference": -0.055, "mean_absolute_difference_as_percent_of_the_mean_size": 4.1, "mean_absolute_difference_in_changes_between_members_as_percent_of_their_mean_size": 83.1}}}]}